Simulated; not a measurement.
{"formula": "AgRhF7", "space_group": "Pnma", "property": "phonon spectrum", "method": {"name": "harmonic phonons by finite displacements in r²SCAN", "program": "Our DFT code for the forces and phonopy 4.13 for the interpolation, with our own scripts for the force constants and sums", "known_error": "In our tests of r²SCAN, 11 of 136 crystals with a measured structure had an imaginary mode, and in 7 crystals whose lowest mode was at 20i to 73i cm⁻¹, VASP's lay within 9 cm⁻¹ of it."}, "notes": ["The LO–TO splitting is from Born charges and ε∞ found by perturbation theory in our DFT code with PBEsol+U, on the crystal as relaxed in PBEsol+U, with a U of 5 eV on Ag and 3.5 eV on Rh, so the longitudinal modes and the highest frequency are less sure than the rest.", "The optical frequencies at Γ are without the shift of the longitudinal modes.", "The zone's boundary is listed only where a wave doubles the cell.", "A negative frequency is an imaginary one.", "Wavevectors q are in the reciprocal axes of the conventional cell.", "The remaining notes are on the crystal's structure and ground state.", "r²SCAN can choose the wrong magnetic order, or give one to a crystal that really has none."], "caution": "Some of these results are doubtful; see the notes after them.", "structure": {"cell": {"a": 7.724, "b": 7.001, "c": 10.174}, "sites": [["Ag", "4c", 0.1489, 0.25, 0.2435], ["Rh", "4c", 0.307, 0.25, 0.5587], ["F", "4c", 0.0259, 0.25, 0.0149], ["F", "4c", 0.0928, 0.25, 0.6306], ["F", "4c", 0.4014, 0.25, 0.1898], ["F", "8d", 0.1182, 0.5631, 0.1808], ["F", "8d", 0.2385, 0.066, 0.4343]], "relaxed_in": "r²SCAN", "starting_structure": "a guess, made by putting other elements into another crystal's structure, and relaxing or resizing it with learned potentials"}, "values": {"has_imaginary_modes": null, "highest_frequency_cm-1": 723, "optical_frequencies_at_gamma_cm-1": [2, 16, 40, 42, 43, 45, 46, 52, 53, 56, 59, 61, 64, 65, 66, 71, 74, 76, 83, 92, 92, 101, 103, 103, 105, 111, 114, 115, 120, 129, 140, 149, 152, 162, 166, 182, 183, 183, 186, 188, 188, 190, 203, 223, 225, 227, 227, 234, 234, 235, 237, 247, 248, 249, 249, 251, 253, 254, 255, 258, 261, 261, 264, 265, 269, 270, 275, 284, 291, 295, 297, 302, 302, 328, 329, 332, 335, 430, 430, 527, 527, 538, 538, 551, 551, 552, 557, 563, 565, 601, 602, 606, 606, 608, 612, 616, 618, 624, 627, 636, 642, 707, 709, 710, 714], "highest_longitudinal_frequency_at_gamma_cm-1": 723, "frequencies_at_zone_boundary_cm-1": {"q = (0, 0, 1/2)": [13, 13, 23, 23, 25, 25, 36, 36, 47, 47, 50, 50, 61, 61, 63, 63, 67, 67, 75, 75, 83, 83, 90, 90, 92, 92, 105, 105, 113, 113, 116, 116, 150, 150, 156, 156, 158, 158, 182, 182, 185, 185, 187, 187, 195, 195, 223, 223, 228, 228, 233, 233, 238, 238, 248, 248, 249, 249, 251, 251, 257, 257, 261, 261, 263, 263, 268, 268, 272, 272, 287, 287, 297, 297, 302, 302, 329, 329, 334, 334, 430, 430, 527, 527, 538, 538, 556, 556, 556, 556, 557, 557, 607, 607, 613, 613, 614, 614, 618, 618, 624, 624, 640, 640, 709, 709, 712, 712], "q = (1/2, 0, 0)": [20, 20, 29, 29, 34, 34, 40, 40, 44, 44, 48, 48, 53, 53, 61, 61, 74, 74, 76, 76, 80, 80, 91, 91, 99, 99, 104, 104, 123, 123, 128, 128, 133, 133, 146, 146, 160, 160, 173, 173, 184, 184, 199, 199, 223, 223, 228, 228, 232, 232, 236, 236, 242, 242, 247, 247, 248, 248, 249, 249, 253, 253, 256, 256, 261, 261, 266, 266, 267, 267, 273, 273, 288, 288, 296, 296, 328, 328, 334, 334, 497, 497, 499, 499, 538, 538, 551, 551, 552, 552, 564, 564, 603, 603, 605, 605, 612, 612, 615, 615, 630, 630, 633, 633, 711, 711, 716, 716], "q = (1/2, 0, 1/2)": [22, 22, 22, 22, 28, 28, 40, 40, 51, 51, 53, 53, 55, 55, 59, 59, 71, 71, 79, 79, 84, 84, 89, 89, 94, 94, 97, 97, 130, 130, 132, 132, 139, 139, 142, 142, 165, 165, 167, 167, 185, 185, 196, 196, 226, 226, 228, 228, 231, 231, 235, 235, 243, 243, 247, 247, 248, 248, 250, 250, 253, 253, 256, 256, 261, 261, 265, 265, 270, 270, 271, 271, 288, 288, 295, 295, 328, 328, 333, 333, 497, 497, 498, 498, 538, 538, 552, 552, 556, 556, 557, 557, 607, 607, 612, 612, 616, 616, 617, 617, 621, 621, 628, 628, 713, 713, 713, 713], "q = (0, 1/2, 0)": [24, 24, 27, 27, 38, 38, 46, 46, 47, 47, 56, 56, 59, 59, 64, 64, 65, 65, 76, 76, 80, 80, 101, 101, 107, 107, 115, 115, 116, 116, 118, 118, 138, 138, 144, 144, 156, 156, 184, 184, 187, 187, 190, 190, 190, 190, 217, 217, 222, 222, 233, 233, 236, 236, 243, 243, 246, 246, 258, 258, 258, 258, 260, 260, 262, 262, 267, 267, 273, 273, 289, 289, 290, 290, 303, 303, 333, 333, 335, 335, 430, 430, 527, 527, 545, 545, 546, 546, 553, 553, 558, 558, 606, 606, 608, 608, 616, 616, 624, 624, 627, 627, 639, 639, 708, 708, 710, 710], "q = (0, 1/2, 1/2)": [32, 32, 34, 34, 36, 36, 39, 39, 47, 47, 48, 48, 54, 54, 64, 64, 73, 73, 74, 74, 87, 87, 101, 101, 106, 106, 113, 113, 116, 116, 117, 117, 135, 135, 149, 149, 152, 152, 186, 186, 187, 187, 188, 188, 188, 188, 216, 216, 223, 223, 231, 231, 238, 238, 244, 244, 246, 246, 257, 257, 259, 259, 260, 260, 262, 262, 267, 267, 271, 271, 288, 288, 292, 292, 305, 305, 332, 332, 335, 335, 430, 430, 527, 527, 542, 542, 549, 549, 556, 556, 558, 558, 599, 599, 604, 604, 612, 612, 617, 617, 633, 633, 646, 646, 708, 708, 711, 711], "q = (1/2, 1/2, 1/2)": [32, 32, 32, 32, 40, 40, 40, 40, 50, 50, 50, 50, 64, 64, 64, 64, 77, 77, 77, 77, 92, 92, 92, 92, 101, 101, 101, 101, 124, 124, 124, 124, 143, 143, 143, 143, 164, 164, 164, 164, 188, 188, 188, 188, 219, 219, 219, 219, 233, 233, 233, 233, 243, 243, 243, 243, 248, 248, 248, 248, 259, 259, 259, 259, 261, 261, 261, 261, 269, 269, 269, 269, 293, 293, 293, 293, 333, 333, 333, 333, 497, 497, 497, 497, 544, 544, 544, 544, 557, 557, 557, 557, 601, 601, 601, 601, 615, 615, 615, 615, 633, 633, 633, 633, 712, 712, 712, 712], "q = (1/2, 1/2, 0)": [33, 33, 33, 33, 41, 41, 41, 41, 50, 50, 50, 50, 66, 66, 66, 66, 73, 73, 73, 73, 92, 92, 92, 92, 103, 103, 103, 103, 122, 122, 122, 122, 146, 146, 146, 146, 163, 163, 163, 163, 189, 189, 189, 189, 218, 218, 218, 218, 234, 234, 234, 234, 243, 243, 243, 243, 248, 248, 248, 248, 259, 259, 259, 259, 262, 262, 262, 262, 270, 270, 270, 270, 291, 291, 291, 291, 334, 334, 334, 334, 497, 497, 497, 497, 545, 545, 545, 545, 555, 555, 555, 555, 605, 605, 605, 605, 621, 621, 621, 621, 626, 626, 626, 626, 713, 713, 713, 713]}, "dispersion_cm-1": {"(ζ, 0, 0)": {"ζ = 0": [0, 0, 0, 2, 16, 40, 42, 43, 45, 46, 52, 53, 57, 59, 61, 64, 66, "…", 646, 707, 709, 714, 723], "ζ = 1/12*": [-7, 3, 6, 6, 17, 42, 42, 44, 45, 46, 52, 52, 56, 59, 63, "…", 645, 707, 709, 714, 722], "ζ = 1/4*": [11, 16, 17, 20, 21, 39, 43, 43, 44, 46, 50, 52, 52, 56, 59, "…", 641, 709, 710, 714, 720], "ζ = 1/2": [20, 20, 29, 29, 34, 34, 40, 40, 44, 44, 48, 48, 53, 53, 61, 61, 74, 74, 76, 76, 80, 80, 91, 91, 99, 99, 104, 104, 123, 123, "…", 615, 615, 630, 630, 633, 633, 711, 711, 716, 716]}, "(0, ζ, 0)": {"ζ = 0": [0, 0, 0, 2, 16, 40, 42, 43, 45, 46, 52, 53, 56, 59, 61, 64, 65, "…", 645, 707, 709, 710, 714], "ζ = 1/12*": [-7, 4, 13, 14, 20, 40, 40, 45, 45, 45, 51, 53, 57, 60, 61, "…", 645, 707, 709, 710, 713], "ζ = 1/4*": [12, 14, 27, 33, 34, 35, 40, 40, 45, 46, 48, 53, 60, 61, 62, "…", 642, 708, 709, 709, 712], "ζ = 1/2": [24, 24, 27, 27, 38, 38, 46, 46, 47, 47, 56, 56, 59, 59, 64, 64, 65, 65, 76, 76, 80, 80, 101, 101, 107, 107, 115, 115, 116, 116, "…", 624, 624, 627, 627, 639, 639, 708, 708, 710, 710]}, "(0, 0, ζ)": {"ζ = 0": [0, 0, 0, 2, 16, 40, 42, 43, 45, 46, 52, 53, 56, 59, 61, 64, 65, "…", 648, 709, 710, 712, 714], "ζ = 1/6*": [-9, 8, 13, 13, 17, 37, 38, 40, 44, 47, 52, 57, 58, 59, 60, 64, "…", 646, 709, 710, 712, 713], "ζ = 1/4": [-8, 13, 17, 17, 24, 33, 36, 39, 45, 46, 52, 58, 58, 60, 60, "…", 641, 709, 710, 711, 713], "ζ = 1/2": [13, 13, 23, 23, 25, 25, 36, 36, 47, 47, 50, 50, 61, 61, 63, 63, 67, 67, 75, 75, 83, 83, 90, 90, 92, 92, 105, 105, 113, 113, "…", 618, 618, 623, 623, 640, 640, 709, 709, 712, 712]}}, "density_of_states": {"bin_width_cm-1": 40, "percent_of_modes": [6, 13, 9, 7, 7, 9, 16, 5, 4, 0, 1, 1, 1, 8, 1, 11, 0, 4, 0], "percent_imaginary": "<0.1"}, "mean_frequency_cm-1": null, "zero_point_energy_meV_per_atom": null, "vibrational_entropy_J_per_K_mol_atoms": null, "isochoric_heat_capacity_J_per_K_mol_atoms": null}, "ground_state": {"method": "r²SCAN", "program": "our DFT code", "energy_above_hull_meV_per_atom": 0, "magnetic_order": "antiferromagnetic"}, "notes_on_the_results": {"notes": ["The force constants are from frozen waves at 8 distinct wavevectors, on a superlattice that is at least 14 Å across. One more wave was calculated, where the interpolation was imaginary.", "It isn't settled whether any mode is imaginary. The lowest calculated mode is 8i cm⁻¹ at q = (0, 0, 1/4). That mode's stiffness is within the calculation's noise of zero. It has 73% of its kinetic energy on F, 15% on Rh and 12% on Ag. F moves furthest.", "The sums over the modes don't count as values, since they need every mode to be real, which is in doubt. With every imaginary mode taken as a real one of the same size, the sums over the zone give a mean frequency of 281 cm⁻¹, a zero-point energy of 52.2 meV per atom, and at 298 K an entropy of 28.3 and a heat capacity of 20.6 J/(K·mol of atoms). The lowest gap in the spectrum runs from 305 to 328 cm⁻¹.", "The forces are those of its calculated antiferromagnetic order at 0 K.", "The dispersion's lines are in the reciprocal axes of the conventional cell, and run from Γ up to the wave that doubles the primitive cell. A point with * is interpolated, which is least sure for the lowest branches, and can make a real mode imaginary. At ζ = 0 the longitudinal modes have their shift for that direction. A mode with * that lies below the lowest calculated one may be the interpolation's own error. Here the interpolation may well make the lowest modes too soft. Only the lowest and the highest modes are listed, and … stands for the rest.", "The remaining notes are on the crystal's structure and ground state.", "Without a U, the gap in r²SCAN of a compound with moments on an open d shell can be several times too narrow.", "The ground state leaves out spin–orbit coupling, which is strong on Rh, and can change or remove the moments, and with them the order and any gap."]}, "run_times": {"this_property": ["Our DFT code, r²SCAN single point, 150 runs (spin-polarised): from 68 s (36 atoms, 120 k-points) to 20 min (144 atoms, 30 k-points) on 16 vCPUs, summing to 16 h.", "Our DFT code, r²SCAN single point, 6 runs (144 atoms, 30 k-points, spin-polarised): 11 to 32 min each on 32 vCPUs (Intel Xeon), summing to 96 min.", "Our DFT code, PBEsol+U single point, 2 runs (36 atoms, 24 k-points, spin-polarised): 74 to 82 s each on 4 vCPUs (Intel Xeon).", "Our DFT code, PBEsol+U single point, 2 runs (36 atoms, spin-polarised): 47 s (72 k-points) and 58 s (96 k-points) on 16 vCPUs (Intel Xeon).", "Our DFT code, PBEsol+U search for the lowest filling of the orbitals (36 atoms, 4 k-points, spin-polarised, light settings): 6.0 min on 4 vCPUs (Intel Xeon).", "Our DFT code, PBEsol+U relaxation (36 atoms, 36 k-points, spin-polarised, 7 steps): 58 s on 16 vCPUs (Intel Xeon).", "Our DFT code, PBEsol+U single point with band energies, 2 runs (36 atoms, 72 k-points, spin-polarised): 58 s (bands at 73 k-points) and 86 s (bands at 13 k-points) on 16 vCPUs.", "Our DFT code, PBEsol+U DFPT permittivity and Born charges with their ground state (36 atoms, 54 k-points, further k-points of its own for the field's response, spin-polarised): 6.0 min on 16 vCPUs (Intel Xeon).", "phonopy, phonon spectrum and thermal properties from given force constants (36 atoms): 7 s on 4 vCPUs (AMD EPYC).", "phonopy, phonon density of states from given force constants (36 atoms): 3 s on 4 vCPUs (AMD EPYC).", "phonopy, phonon dispersion from given force constants (36 atoms): 1 s on 4 vCPUs (AMD EPYC).", "Together these used 316 vCPU-hours."]}}